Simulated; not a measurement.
{"formula": "Fr2InBr5", "space_group": "I4mm", "property": "Bader charges", "method": {"name": "r²SCAN+rVV10, with Bader's analysis of the density", "program": "our DFT code", "known_error": "In our tests on over 100 crystals, our DFT code's and VASP's mean charges of an element differed by 0.01 e in the median, and by about 0.3 e at most, in perchlorates, where our DFT code's match a calculation with all the electrons."}, "notes": ["A Bader charge is not an oxidation state: in a salt it's usually smaller, and in an alloy it also counts how the atoms share the space.", "Our own script averages the atoms' charges, and gives any maximum of the density on a bond between two like atoms of a non-metal or metalloid to those atoms.", "The values leave out spin–orbit coupling.", "The remaining notes are on the crystal's structure and ground state.", "Nearly all the compounds of Fr from which the hull is built are copies of like elements' compounds, so a missing competing phase is likelier than usual.", "The gap of a halide in r²SCAN+rVV10 is typically 25 to 35% too narrow, by our tests."], "values": {"mean_charges_e": {"Fr": 0.87, "In": 1.47, "Br": -0.64}, "mean_basin_volumes_Å3": {"Fr": 43.8, "In": 17.1, "Br": 40.1}}, "structure": {"cell": {"a": 7.965, "c": 10.392}, "sites": [["Fr", "4b", 0, 0.5, 0], ["In", "2a", 0, 0, 0.2045], ["Br", "2a", 0, 0, 0.96], ["Br", "8c", 0.23, 0.23, 0.2548]], "relaxed_in": "r²SCAN+rVV10", "starting_structure": "a guess, made by putting other elements into another crystal's structure, with its cell estimated from like compounds, by learned potentials and a fit to DFT's volumes"}, "ground_state": {"method": "r²SCAN+rVV10", "program": "our DFT code", "energy_above_hull_meV_per_atom": 35, "magnetic_order": "none"}, "notes_on_the_results": {"notes": ["The basins leave out 7% of the cell, where the density is under 0.001 electrons per bohr³."]}, "run_times": {"this_property": ["Our DFT code, r²SCAN+rVV10 single point with Bader charges (8 atoms, 5×5×5 k-mesh): 54 s on 4 vCPUs (Intel Xeon)."]}}